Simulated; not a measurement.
{"title": "Diffusion of Ru through Ta₂N, as an interstitial", "series": ["Guests in Ta₂N, between the sites", "Ru in conducting nitrides, between the sites"], "method": "Plane-wave PAW DFT in our DFT code, in a neutral periodic cell of the ideal crystal, of fixed size, at 0 K, with no zero-point energy or spin–orbit coupling. The learned potential PET-OMat-S 1.0 proposed starting structures, and gives none of the values. r²SCAN relaxed them with quicker settings: a 2×2×2 k-mesh, a smearing of 0.2 eV, coarser grids, larger cores for a host's late metals, and plane waves that fade out around 390 eV. r²SCAN's energies are single points at those structures, on a 6×6×6 mesh (interpolated from a coarser one) with that cutoff at 510 eV and a search for lower electronic and magnetic states, and are extrapolated from a smearing of 0.1 eV to none. PBEsol, RPBE and optB86b-vdW gave single points on the coarse mesh, with spin only where r²SCAN has moments and with those structures stretched to each one's own lattice, and take r²SCAN's correction for the mesh. HSE06 did likewise at r²SCAN's lattice, for r²SCAN's lowest form and highest saddle alone, though a hybrid on so coarse a mesh is unreliable in a conductor. Tantalum has 13 valence electrons.", "search": "The potential found 14 forms and tried 55 paths between them. r²SCAN then made 19 relaxations, screened the saddles that could matter by single points, and made 12 climbing-image elastic bands, from bent starts. No saddle's vibrations were calculated. The search lets the guest push out a host atom that stays near, but adds no other defect to the ideal crystal. This is diffusion through the perfect lattice, while in a real film grain boundaries are often much faster.", "definitions": "The migration barrier is the highest saddle of the lowest path found on which the guest can travel without end, over the defect's lowest form. The highest saddle over the guest's own element is the solution energy plus the barrier. The guest comes from hexagonal close-packed Ru. A relaxation volume is by how much the defect would swell the crystal at a fixed shape (which the bulk modulus also assumes), and directions are on the conventional cell's three axes.", "known_errors": "Interstitials' barriers in compounds haven't been checked against measurements. In tests, a final mesh 1.6 times as dense moved 9 barriers by 0.01 eV on average (0.4% of their size, and 0.03 eV at most), and 21 vacancies' formation energies by 0.03 eV on average (1.4% of their size, and 0.13 eV at most). Cells of twice the size moved 14 barriers by 0.09 eV on average (3.0% of their size, and 0.39 eV at most), and 12 vacancies' formation energies by 0.07 eV on average (2.3% of their size, and 0.29 eV at most). VASP in our DFT code's place moved 7 barriers by 0.01 eV on average (0.3% of their size, and 0.02 eV at most), and 4 vacancies' formation energies by 0.01 eV on average (0.3% of their size, and 0.02 eV at most). The search can miss a lower path or form. Of 53 routes that a test searched again, twice as hard and with other potentials, 4 ended with a saddle or a resting form over 0.1 eV lower, and 2 with one that much higher, by up to 23% of the barrier. ", "doubts": ["Some of these results are doubtful; see the notes after them."], "host": {"name": "Ta₂N", "structure": "ε-Fe₂N type, a hexagonal metal with half its octahedral holes filled", "space_group": "P-31m (162)", "r²SCAN lattice constants, Å": [5.29, 5.29, 4.931], "r²SCAN bulk modulus, GPa": 298, "supercell": "108 sites, at least 11.67 Å from their images", "formation energy, eV per atom": {"r²SCAN": -1.03, "PBEsol": -1.06, "RPBE": -0.78, "optB86b-vdW": -1.03}, "r²SCAN mean Bader charges, e": {"Ta": 0.93, "N": -1.86}, "r²SCAN chemical potentials, in eV from the pure elements'": {"Ta-rich": {"Ta": 0.0, "N": -3.09}, "N-rich": {"Ta": -1.54, "N": 0.0}}}, "values": {"migration barrier, eV": {"r²SCAN": 0.7, "PBEsol": 0.63, "RPBE": 0.66, "optB86b-vdW": 0.65, "HSE06": 0.72}, "solution energy, eV": {"r²SCAN": 6.72, "PBEsol": 6.82, "RPBE": 6.51, "optB86b-vdW": 6.52}, "highest saddle over the guest's own element, eV": {"r²SCAN": 7.42, "PBEsol": 7.45, "RPBE": 7.17, "optB86b-vdW": 7.18}, "directions": "That barrier is for travel within the (0 0 1) plane or any equivalent.", "migration barrier in all three dimensions, eV": {"r²SCAN": 1.46, "PBEsol": 1.49, "RPBE": 1.37, "optB86b-vdW": 1.53}, "agreement": "r²SCAN, PBEsol, RPBE and optB86b-vdW put the migration barrier from 0.63 to 0.70 eV, a spread of 10% of r²SCAN's value."}, "rates": {"about": "Each is log₁₀ of a rate in s⁻¹, as ν exp(−E/kT) with that functional's energy. ν is 2.6 THz, the frequency in a sine-shaped well of the limiting hop's r²SCAN height, length and mass. That leaves out the entropy and the number of equivalent hops, which can add two or more decades, and an error of 0.1 eV is 0.75 decades at 400 °C.", "one interstitial's passages over the highest saddle": {"100 °C": {"r²SCAN": 3.0, "PBEsol": 3.9, "RPBE": 3.5, "optB86b-vdW": 3.6}, "400 °C": {"r²SCAN": 7.2, "PBEsol": 7.7, "RPBE": 7.5, "optB86b-vdW": 7.5}, "800 °C": {"r²SCAN": 9.1, "PBEsol": 9.4, "RPBE": 9.3, "optB86b-vdW": 9.3}}}, "the lowest form, in r²SCAN": {"form": "The guest lies off the sites, 2.15 Å from the nearest.", "guest's nearest atoms' distances, Å": {"Ta": [2.39, 2.39, 2.39, 2.39, 2.4, 2.4], "N": [2.57, 2.61, 3.07, 3.07, 3.07, 3.08, 3.08, 3.08]}, "guest's Bader charge, e": -1.21, "guest's Bader volume, Å³": 15.6, "guest's moment, μB": 0.0, "relaxation volume, Å³": 16.6, "atoms around the guest (x y z from it, Å)": "Ta 0.97 -1.66 1.41; Ta -1.93 0.01 1.41; Ta -0.96 -1.65 -1.44; Ta 0.96 1.68 1.41; Ta 1.92 0.01 -1.44; Ta -0.96 1.67 -1.43; N 0.00 0.01 2.57; N 0.00 0.01 -2.61; N 0.00 -3.07 -0.01; N -2.66 -1.53 -0.01; N 2.66 -1.53 -0.01; N -2.66 1.54 -0.01; N 2.66 1.55 -0.01; N 0.00 3.08 -0.01"}, "the highest saddle, in r²SCAN": {"on a hop in which": "the guest moves 2.08 Å", "guest's nearest atoms' distances, Å": {"Ta": [2.2, 2.2, 2.61, 2.62, 2.7, 2.7], "N": [2.76, 2.76]}, "guest's Bader charge, e": -1.13, "guest's Bader volume, Å³": 16.5, "guest's moment, μB": 0.0, "relaxation volume, Å³": 17.2, "atoms around the guest (x y z from it, Å)": "Ta -0.58 1.27 -1.70; Ta 0.81 -1.14 1.71; Ta -0.29 -2.28 -1.25; Ta -2.12 0.89 1.25; Ta 2.28 -0.76 -1.24; Ta 0.48 2.35 1.24; N 1.48 -2.33 0.01; N -1.28 2.45 -0.01; N -1.21 -0.73 2.57; N -1.24 -0.68 -2.57; N 1.44 0.79 2.56; N 1.40 0.85 -2.56; Ta -2.03 -2.18 1.24; Ta -2.90 -0.66 -1.24; Ta 3.12 0.79 1.24; Ta 2.24 2.31 -1.24"}, "path": {"about": "Energies here are r²SCAN's with the quicker settings, over form A, which is the lowest with the final ones. These hops can be repeated without end, and each round advances the guest by 2.65 Å along [0 1 0] on average.", "forms": {"A": {"energy, eV": 0.0, "form": "The guest lies off the sites, 2.15 Å from the nearest."}, "B": {"energy, eV": 0.07, "form": "The guest lies off the sites, 1.46 Å from the nearest. Empty or shared site: Ta (1.5 Å from the guest). An atom of Ta (2.2 Å from the guest) lies off the sites, 2.07 Å from an atom of N."}}, "hops": [{"from": "B", "to": "B", "in which": "the guest moves 1.01 Å", "top, eV": 0.36}, {"from": "B", "to": "B", "in which": "the guest moves 2.08 Å", "top, eV": 0.66}]}, "notes_on_the_results": {"doubts": ["With the quicker settings r²SCAN also found a structure 1.27 eV under the lowest interstitial, in which the defect has come apart or disordered the host. It isn't counted."]}, "run_times": ["r²SCAN relaxation of the perfect supercell, in our DFT code (108 atoms): 62 s on 16 vCPUs (AMD EPYC).", "r²SCAN single points at the full cutoff, on the fine mesh with a search for lower electronic states, and on the coarse mesh, in our DFT code, 6 runs (108 to 109 atoms): 356 to 623 s each on 32 vCPUs (AMD EPYC).", "single points in PBEsol, RPBE, optB86b-vdW, in our DFT code, 2 runs (108 to 109 atoms): 112 to 788 s each on 8 vCPUs (AMD EPYC).", "relaxations of a reference crystal or molecule in each functional, in our DFT code, 8 runs (1 to 9 atoms): 5 to 60 s each on 8 vCPUs (AMD EPYC).", "a search for forms and paths with the learned potential PET-OMat-S 1.0, which only proposes structures (109 atoms): 1,170 s on 8 vCPUs (AMD EPYC).", "a stretch of the search for the lowest path, which is many r²SCAN relaxations and elastic bands, in our DFT code, 3 runs (109 atoms): 1,650 to 3,108 s each on 16 vCPUs (AMD EPYC).", "single points in HSE06, in our DFT code (109 atoms): 52 s on one H200."]}